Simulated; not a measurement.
{"film": "amorphous In–Sn oxide (In:Sn = 1:1)", "atoms_in_a_cell": {"In": 28, "Sn": 28, "O": 98}, "method": "Plane-wave PAW calculations in our DFT code, on periodic amorphous cells of 52 to 72 metal atoms, which a learned potential quenched and r²SCAN relaxed. The other methods are single points there, and the nuclei are at rest. DD-PBE0 has 1/ε∞ of exact exchange, and HISS is a double range-separated hybrid. DD-RSH-CAM has Thomas and Fermi's range here, counting any filled outer d shells, which isn't fitted to ε(q) as the published method's is. In the gaps that share is 0.252 and that range 1.28 Å⁻¹, while for ε∞ DD-PBE0's share is 1.11 over r²SCAN's ε∞ of the cell. The structures are from the one k-point (¼, ¼, ¼), and the levels and masses from a 2×2×2 mesh that includes Γ. Permittivities are by perturbation theory, with the field on a shifted 2×2×2 mesh in r²SCAN, and at that one k-point in DD-PBE0, which lowered a hybrid's ε∞ by 1% in a cell of InGaZnO₄. The middle of the smooth cutoff is at 540 eV, or 510 in the hybrids and 570 in TASK, and the ageing's trials were at 330.", "film's_making": "The film is modelled by 6 cubic and periodic cells of 154 atoms, with no surface and no hydrogen of their own. They're fully oxidised (In at +3, Sn at +4), so no cation dopes them, and they have no carriers. A learned potential cooled each from a melt, at 30 K/ps from 1,900 to 700 K, at no pressure. Its cations began mixed at random, and cells so small can't show whether they would separate. 1 more of this film's cells was dropped for beginning to crystallise. r²SCAN relaxed the cells to zero pressure, though a cube keeps a shear stress, mostly of 1 to 2 GPa, and aged them: it put a vacancy (neutral, and +2) or a proton at each O, or a hydride beside each metal atom, relaxed, undid that and relaxed again, and kept forms that were over 0.04 eV lower with no O–O or metal–metal bond. A wider search can still find lower ones. A sputtered or ALD film isn't made so, and its structure may differ.", "definitions": "The gap is from the highest filled level to the lowest empty one. The former is a localised tail state, so it isn't a Tauc gap. An edge's zero is the electrostatic potential within 0.5 Å of the O nuclei, less the free atom's, as a mean. It depends on the PAW datasets, so only changes between films in one method mean anything. Those aren't band offsets, since the zero moves with O's neighbours, as a core level does. The mass is the mean of three at the conduction band's minimum, with no carriers. The ions' part is harmonic and at fixed strain, and one soft mode can raise it greatly, so a film's is its cells' median. A metal atom is bonded to each O within 2.65 Å for In and 2.6 Å for Sn. The number of atoms that a state is spread over is the inverse of the sum of their shares' squares. Bragg strength is the mean of the three largest |⟨exp(ik·r)⟩|², and crystal-like atoms are counted by Steinhardt's q₆, each for the more ordered of the cations and the anions. A cell that passed 0.35 or 25% was dropped.", "known_errors": "The following tests are of the same methods in amorphous In–Ga–Zn oxides, and not in this film. In one cell of InGaZnO₄, Γ alone gave gaps within 0.05 eV (1.1%) of this mesh's in r²SCAN, TASK, HSE06, PBE0, DD-RSH-CAM and G₀W₀, and finer meshes raised r²SCAN's ε∞ by 0.4%. G₀W₀'s gap there, at Γ, was 21% wider from HSE06 than from r²SCAN. Before any ageing, eight cells of InGaZnO₄ that were three times as large had mean gaps at Γ 11 ± 4% narrower in r²SCAN and 7 ± 2% in HSE06 than eight of 168 atoms (with standard errors). So the gap isn't converged in size, probably since a larger cell holds a deeper tail state. In r²SCAN those cells were 1.3 ± 0.8% denser, and their mean bonds 0.1 to 0.2% longer. For ten cells drawn at random across the films, r²SCAN in VASP (at 600 eV, with its own PAW datasets) gave gaps at Γ 1.2 to 2.7% narrower than our DFT code's, and pressures of 0.8 to 1.1 GPa, which our DFT code's stiffnesses turn into 0.8 to 1.2% more volume. With harder datasets, at 750 eV and Γ alone, one of them had −0.6 GPa.", "lab_check": "Measured amorphous oxides with Sn, Si or Mg were compared with the nearest of our films, or with a mean of two. Films with W, Al, Hf or any other added cation weren't checked, nor were any masses, edges or permittivities. Four densities, of In–Si and In–Sn oxides, were 7.2% off in r²SCAN (root mean square), and their changes by 60% of the measured ones, which misses our bars of 5 and 50%. In–Si's three were 5 to 9% too high and In–Sn's 4% too low, but they were measured in different ways. With no bar set, ours were 16 and 21% denser than an ALD Sn–Zn oxide and SnO₂ from solution. The peaks of nine In–O, Sn–O and Zn–O bond lengths were 0.8% off (root mean square), within our bar of 2%. Against six measured gaps of oxides with Sn or Mg, HSE06's were 17 to 45% too narrow (31% on average), which misses our bar of 15%, r²SCAN's 63% and TASK's 36%, while DD-RSH-CAM's were on average 18% too wide. HISS's and DD-PBE0's were 12 and 15% off, either way (root mean squares). No method gave the changes from film to film better than guessing none, though the papers' ways of reading a gap differ by about as much as their films do. A measured gap is an extrapolated onset, which leaves out the tail states that set these.", "cell": 3, "structure_in_r²SCAN": {"cube's_side_Å": 12.6135, "positions_Å": ["In 9.961 0.402 3.318", "In 5.670 10.492 6.809", "In 12.481 0.883 0.770", "In 5.427 6.864 9.474", "In 6.182 1.529 7.661", "In 6.941 3.602 4.374", "In 10.056 9.548 4.043", "In 5.404 11.771 0.145", "In 9.366 2.585 9.322", "In 2.218 12.113 6.949", "In 11.880 0.878 7.563", "In 10.089 7.348 0.787", "In 5.313 7.433 5.917", "In 3.874 5.168 3.458", "In 2.120 8.894 8.364", "In 11.748 10.422 1.002", "In 9.050 5.866 10.163", "In 7.360 11.989 9.792", "In 1.449 6.451 5.812", "In 7.746 6.760 3.723", "In 0.772 12.359 4.008", "In 7.310 4.883 1.035", "In 3.094 1.960 12.185", "In 12.544 2.964 10.316", "In 1.004 3.975 1.211", "In 1.012 7.466 12.413", "In 8.963 11.779 6.482", "In 5.961 9.643 3.238", "Sn 0.799 3.328 4.305", "Sn 0.361 8.252 3.472", "Sn 2.167 5.765 9.379", "Sn 6.848 7.901 0.102", "Sn 2.664 2.188 8.671", "Sn 3.860 5.653 12.581", "Sn 3.756 12.100 9.643", "Sn 8.449 10.795 1.520", "Sn 4.146 9.271 10.982", "Sn 10.191 4.047 2.881", "Sn 5.310 2.454 1.816", "Sn 10.270 3.877 12.341", "Sn 2.719 9.864 4.845", "Sn 6.417 0.137 3.925", "Sn 9.019 9.678 11.116", "Sn 1.734 11.170 12.008", "Sn 3.505 8.498 1.559", "Sn 4.250 4.497 6.674", "Sn 10.766 6.616 5.527", "Sn 9.990 2.880 5.878", "Sn 11.231 12.004 10.480", "Sn 11.814 8.125 9.994", "Sn 7.473 5.083 7.278", "Sn 11.783 10.175 6.846", "Sn 12.512 4.133 7.342", "Sn 8.169 1.476 0.164", "Sn 8.490 8.317 7.984", "Sn 3.713 1.444 4.919", "O 7.103 11.856 7.586", "O 6.930 1.933 3.109", "O 7.921 9.668 9.450", "O 4.711 1.075 0.563", "O 11.517 11.582 8.368", "O 0.302 12.376 6.121", "O 4.130 9.152 6.096", "O 5.838 8.234 11.027", "O 7.442 6.742 8.914", "O 9.226 11.705 10.651", "O 4.540 1.346 9.159", "O 1.517 8.105 1.776", "O 12.067 2.726 5.725", "O 9.913 1.048 6.809", "O 2.553 10.333 10.174", "O 8.105 9.539 3.047", "O 8.229 4.316 8.952", "O 1.826 1.648 4.162", "O 6.787 8.695 6.895", "O 8.615 7.692 11.618", "O 5.514 8.725 1.329", "O 12.133 3.009 12.415", "O 11.666 8.629 5.400", "O 1.760 5.448 12.543", "O 1.618 1.995 1.005", "O 11.005 12.222 12.586", "O 9.689 2.363 3.977", "O 5.856 3.584 7.416", "O 6.744 5.535 5.376", "O 6.997 0.174 11.803", "O 3.708 5.995 5.385", "O 7.690 1.348 9.044", "O 8.072 3.356 6.158", "O 6.394 11.524 2.108", "O 10.285 11.041 2.562", "O 3.809 6.476 1.858", "O 11.179 1.351 9.644", "O 5.894 6.014 12.555", "O 10.695 4.271 10.405", "O 11.968 0.704 2.867", "O 12.133 6.060 6.894", "O 9.583 7.489 4.165", "O 0.545 9.542 12.146", "O 1.470 4.342 5.955", "O 12.558 8.899 8.303", "O 9.027 6.607 6.788", "O 5.296 11.073 10.546", "O 12.473 6.434 4.224", "O 4.005 8.393 9.174", "O 10.322 4.735 4.848", "O 0.468 4.795 9.225", "O 9.828 9.576 0.427", "O 8.658 5.048 12.053", "O 9.639 9.727 7.110", "O 10.688 5.335 1.299", "O 8.316 12.399 4.542", "O 0.482 12.444 11.072", "O 5.850 11.027 4.789", "O 10.693 11.165 5.321", "O 5.314 6.058 7.547", "O 4.553 1.021 3.181", "O 0.950 11.654 1.211", "O 5.947 7.684 3.967", "O 6.821 2.909 0.524", "O 8.238 4.762 3.003", "O 3.966 3.694 0.548", "O 11.578 7.212 11.838", "O 3.054 4.158 8.233", "O 4.324 3.443 4.931", "O 3.013 1.599 6.762", "O 5.637 1.052 5.667", "O 10.080 7.462 9.240", "O 3.790 9.678 3.132", "O 2.039 7.972 4.571", "O 12.163 3.567 2.764", "O 2.274 6.853 7.706", "O 10.976 9.856 10.544", "O 5.627 4.283 2.690", "O 1.186 7.420 10.199", "O 2.021 4.367 3.063", "O 3.271 7.760 12.216", "O 2.888 11.947 4.927", "O 10.610 3.543 7.705", "O 3.860 5.683 10.473", "O 3.163 12.576 11.516", "O 8.681 0.191 1.567", "O 2.025 0.249 8.881", "O 7.386 10.040 12.521", "O 9.312 2.244 11.418", "O 2.097 2.779 10.531", "O 9.577 2.838 1.320", "O 8.017 7.016 1.546", "O 11.407 8.593 2.266", "O 4.064 11.349 7.818", "O 0.915 10.246 3.851", "O 0.620 2.416 8.205", "O 3.643 10.280 0.156", "O 1.547 10.055 6.681"], "greatest_shear_stress_from_being_held_cubic_GPa": 1.1}, "network_in_r²SCAN": {"percent_of_atoms_by_their_number_of_bonds": {"In": {"5": 39, "6": 61}, "Sn": {"5": 18, "6": 75, "7": 7}, "O": {"3": 71, "4": 29}}, "bonds'_quartiles_Å": {"In–O": [2.107, 2.163, 2.232], "Sn–O": [2.023, 2.067, 2.121]}, "percent_of_linked_polyhedra_that_share": {"a corner": 68, "an edge": 32, "a face": 0}, "radius_of_a_cell's_widest_void_to_the_nuclei_Å": 2.9, "Bragg_strength": 0.19, "percent_of_crystal-like_atoms": 5, "mean_Bader_charges_e": {"In": 1.97, "Sn": 2.54, "O": -1.29}}, "edge_states_in_HSE06": {"highest_filled": {"atoms_that_it_is_spread_over": 3, "percent_on": {"In": 2, "Sn": 2, "O": 97}}, "lowest_empty": {"atoms_that_it_is_spread_over": 138, "percent_on": {"In": 24, "Sn": 22, "O": 54}}}, "warnings_on_these_values": ["permittivities: soft_polar_mode", "DD-PBE0's ε∞: coarse_field_mesh"], "values": {"gap, in eV": {"r²SCAN": 0.72, "TASK": 1.54, "HSE06": 1.7, "HISS": 2.7, "DD-PBE0": 2.42, "DD-RSH-CAM": 3.18}, "valence edge against a reference at the O atoms, in eV": {"r²SCAN": -9.87, "TASK": -10.35, "HSE06": -10.61, "HISS": -11.68, "DD-PBE0": -11.04, "DD-RSH-CAM": -11.81}, "conduction edge against a reference at the O atoms, in eV": {"r²SCAN": -9.15, "TASK": -8.81, "HSE06": -8.91, "HISS": -8.98, "DD-PBE0": -8.63, "DD-RSH-CAM": -8.63}, "electron's effective mass, in m₀": {"r²SCAN": 0.206, "TASK": 0.251, "HSE06": 0.223}, "optical permittivity ε∞": {"r²SCAN": 4.36, "DD-PBE0": 3.95}, "ions' part of the static permittivity": {"r²SCAN": 10.6}, "density, in g/cm³": {"r²SCAN": 6.71}, "mean In–O bond, in Å": {"r²SCAN": 2.189}, "mean Sn–O bond, in Å": {"r²SCAN": 2.087}, "mean number of bonds of In": {"r²SCAN": 5.61}, "mean number of bonds of Sn": {"r²SCAN": 5.89}, "mean number of bonds of O": {"r²SCAN": 3.29}}, "ageing_in_r²SCAN": {"trials": 763, "distinct_lower_forms_found,_summed_over_their_rounds": 2, "lower_forms_taken": 2, "each_cell's_fall_in_energy_eV": [0.35], "like_trials_afterwards_at_random_sites": 24, "falls_of_over_0.04_eV_in_those": []}, "note_on_the_runs": "A run of the ageing, or of its test, holds up to about 50 relaxations, of which only the longest gives the steps and atoms below. A figure in a warning there is one run's.", "run_times": ["anneals by molecular dynamics, and relaxations with a learned potential, and not DFT, 3 runs (154 atoms): 104 to 937 s each on one shared H100.", "r²SCAN relaxation of the atoms and the volume, in our DFT code, 3 runs (154 atoms): 31 to 254 s each on 16 vCPUs (AMD EPYC, Intel Xeon).", "rough r²SCAN relaxations that age the cell, in our DFT code, 255 runs (153 to 155 atoms): 199 to 2,679 s each on 8 vCPUs (AMD EPYC, Intel Xeon).", "r²SCAN relaxations of the ageing's lower forms, in our DFT code, 2 runs (154 atoms): 64 to 124 s each on 16 vCPUs (AMD EPYC).", "permittivities by perturbation theory, in r²SCAN and then DD-PBE0, in our DFT code (154 atoms): 86 s on one H100.", "single points in r²SCAN, TASK, HSE06, HISS, DD-PBE0, DD-RSH-CAM, with the search for lower states, in our DFT code (154 atoms): 153 s on one H100.", "effective masses by perturbation theory, in r²SCAN, TASK and HSE06, in our DFT code (154 atoms): 21 s on one H100.", "r²SCAN relaxations that test the cell's ageing, in our DFT code (154 atoms): 1,708 s on 16 vCPUs (AMD EPYC 9755)."]}